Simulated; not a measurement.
{"material": "Pm-3m CsAu(110) on P6₃/mmc MoSe₂(0001)", "family": "junctions of semiconductors and insulators", "design": {"substrate": "MoSe2", "film": "CsAu", "fit": 1}, "method": "One abrupt interface between two stoichiometric slabs in vacuum, at 0 K, with the film strained to the substrate. Indices are on the axes of each space group's standard setting. Each crystal was relaxed beforehand in r²SCAN+rVV10 in VASP. The learned potential PET-MAD ranked its faces and endings, and with D3 chose the arrangement, and but for magnetic metals and some other magnets set the film's thinning and inner displacements and each slab's far face, which DFT holds as they are. r²SCAN+rVV10 in our DFT code (PAW, 480 eV, dipole correction) relaxed up to 6 Å on each side of the interface, and the same atoms of each slab alone, for up to three pairs of endings. The values are those of the pair with the highest work of separation less the cost of its two cuts, which is the potential's less what the bare slabs gain in DFT. Band edges are those of the unstrained bulk crystals in HSE06, plus any spin–orbit shift from r²SCAN in VASP, lined up by the atoms' potentials in each slab's middle, and followed to the interface along any field there.", "check_against_measurements": {"summary": "The valence offsets were compared with published measurements on 103 pairs, whatever face was measured, and the conduction offsets on 40, many of them derived from measured gaps. They were 0.91 and 0.93 eV off (root mean square). Half of the valence offsets were within 0.38 eV, but 19 missed by over 1 eV, and the worst by 3.9 eV. Sorted afterwards, those with a face that is said to be made neutral by a partly filled plane, or with a warning of a field, did no better than predicting no change, and those with a gap of over 6 eV were about 1.2 eV off. The work and the dipole are unchecked. About a fifth of the library was added after this comparison: most of its magnets, ordered alloys and semimetals, every crystal of over 24 atoms, and those with Pr, Nd or a noble gas.", "properties": {"valence offset": {"bar": "missed, with a mean error in a change of 0.92 eV, against a bar of 0.35 and 1.76 for predicting no change", "least_change_taken_as_resolved": "0.95 eV"}, "conduction offset": {"bar": "missed, with a mean error in a change of 0.70 eV, against a bar of 0.35 and 1.42 for predicting no change", "least_change_taken_as_resolved": "0.95 eV"}}}, "warnings": ["Nothing tests how far the two crystals would react in time, or whether this interface could be grown. Other faces, endings or oxygen contents can give very different values."], "substrate": {"formula": "MoSe2", "space_group": "P6_3/mmc", "lattice_lengths_A": [3.31, 3.31, 13.126], "face": "(0001)", "cells_in_the_ending": 1, "outer_planes_before_relaxing": "Se, Mo at 1.7 Å", "on_the_relaxed_bare_face": "each element's outermost atom lies at a depth of 0.0 Å for Se and 1.7 Å for Mo", "hse06_gap_eV": 1.4, "r2scan_rvv10_gap_without_spin_orbit_coupling_eV": 1.0, "spin_orbit_coupling_included": true, "bare_ionisation_energy_eV": 5.4, "bare_electron_affinity_eV": 4.0}, "film": {"formula": "CsAu", "space_group": "Pm-3m", "lattice_lengths_A": [4.21, 4.21, 4.21], "face": "(110)", "cells_in_the_ending": 1, "outer_planes_before_relaxing": "CsAu, CsAu at 3.0 Å", "on_the_relaxed_bare_face": "each element's outermost atom lies at a depth of 0.0 Å for Cs and 0.3 Å for Au", "note": "The lattice lengths are the unstrained crystal's, and the bare levels the strained film's.", "hse06_gap_eV": 1.07, "r2scan_rvv10_gap_without_spin_orbit_coupling_eV": 1.21, "spin_orbit_coupling_included": true, "bare_ionisation_energy_eV": 3.38, "bare_electron_affinity_eV": 2.31}, "fit": "3 cells of CsAu(110) on 8 of MoSe₂(0001), with [1-10] along [1-100], in 75.9 Å² and 144 atoms; the film is strained by +4.8% and −3.7% in the plane and −1.0% along its normal", "values": {"valence_offset_eV": 1.1, "conduction_offset_eV": 0.77, "work_of_separation_J_per_m2": 0.37, "shortest_distance_across_A": 3.43, "interface_dipole_eV": -0.92, "alignment": "staggered (type II), with the lower conduction edge in MoSe₂ and the higher valence edge in CsAu"}, "standard_errors": {}, "definitions": {"valence_offset_eV": "The film's valence edge less the substrate's.", "conduction_offset_eV": "The film's conduction edge less the substrate's.", "work_of_separation_J_per_m2": "The energy to part the interface into two relaxed slabs, with the film still strained.", "shortest_distance_across_A": "The shortest distance between an atom of the substrate and one of the film.", "interface_dipole_eV": "How far joining raises the film's levels against the substrate's, from where a common vacuum level puts them."}, "search": ["the learned potential PET-MAD, with D3's dispersion, relaxed 32 placings, and has a work of separation of 0.48 J/m² for this one", "MoSe₂ ends, before relaxing and in one cell of its face, in Se, Mo at 1.7 Å", "CsAu ends, before relaxing and in one cell of its face, in CsAu, CsAu at 3.0 Å"], "other_endings": [], "bonding": "shortest distance across 3.43 Å (Au–Se, the film's atom first); contacts within 1.17 times their covalent radii and 0.7 Å of both atoms' shortest: Cs–Se 10.5 per nm² at 3.59–4.12 Å", "structure": {"cell_A": [[0.0, 5.733, 0.0], [-13.24, 0.0, 0.0], [0.0, 0.0, 60.48]], "symbols": "Se Mo Se Se Mo Se Se Mo Se Se Mo Se Se Mo Se Se Mo Se Se Mo Se Se Mo Se Se Mo Se Se Mo Se Se Mo Se Se Mo Se Se Mo Se Se Mo Se Se Mo Se Se Mo Se Se Mo Se Se Mo Se Se Mo Se Se Mo Se Se Mo Se Se Mo Se Se Mo Se Se Mo Se Se Mo Se Se Mo Se Se Mo Se Se Mo Se Se Mo Se Se Mo Se Se Mo Se Se Mo Se Cs Au Cs Au Cs Au Cs Au Cs Au Cs Au Cs Au Cs Au Cs Au Cs Au Cs Au Cs Au Cs Au Cs Au Cs Au Cs Au Cs Au Cs Au Cs Au Cs Au Cs Au Cs Au Cs Au Cs Au", "substrate_atoms": 96, "positions_from_the_learned_potential_A": [[-8.27, 0.96, 6.73], [-9.93, 1.91, 8.39], [-8.27, 0.95, 10.03], [-9.93, 1.91, 13.32], [-8.27, 0.96, 14.98], [-9.93, 1.91, 16.64], [-8.27, 0.96, 19.88], [-9.93, 1.91, 21.54], [-8.27, 0.96, 23.2], [-9.94, 1.94, 26.48], [-8.28, 0.97, 28.14], [-9.95, 1.94, 29.77], [-9.93, 3.82, 6.73], [-11.58, 4.78, 8.39], [-9.93, 3.82, 10.03], [-11.58, 4.78, 13.32], [-9.93, 3.82, 14.98], [-11.58, 4.78, 16.64], [-9.93, 3.82, 19.88], [-11.58, 4.78, 21.54], [-9.93, 3.82, 23.2], [-11.6, 4.8, 26.47], [-9.94, 3.85, 28.13], [-11.6, 4.81, 29.79], [-4.96, 0.96, 6.73], [-6.62, 1.91, 8.39], [-4.96, 0.95, 10.03], [-6.62, 1.91, 13.32], [-4.96, 0.96, 14.98], [-6.62, 1.91, 16.64], [-4.96, 0.96, 19.88], [-6.62, 1.91, 21.54], [-4.96, 0.96, 23.2], [-6.63, 1.93, 26.49], [-4.98, 0.97, 28.15], [-6.64, 1.92, 29.79], [-6.62, 3.82, 6.73], [-8.27, 4.78, 8.39], [-6.62, 3.82, 10.03], [-8.27, 4.78, 13.32], [-6.62, 3.82, 14.98], [-8.27, 4.78, 16.64], [-6.62, 3.82, 19.88], [-8.27, 4.78, 21.54], [-6.62, 3.82, 23.2], [-8.28, 4.79, 26.48], [-6.64, 3.83, 28.15], [-8.29, 4.79, 29.79], [-1.65, 0.96, 6.73], [-3.31, 1.91, 8.39], [-1.65, 0.95, 10.03], [-3.31, 1.91, 13.32], [-1.66, 0.96, 14.98], [-3.31, 1.91, 16.64], [-1.66, 0.96, 19.88], [-3.31, 1.91, 21.54], [-1.66, 0.96, 23.2], [-3.33, 1.92, 26.49], [-1.67, 0.97, 28.14], [-3.32, 1.92, 29.8], [-3.31, 3.82, 6.73], [-4.96, 4.78, 8.39], [-3.31, 3.82, 10.03], [-4.96, 4.78, 13.32], [-3.31, 3.82, 14.98], [-4.96, 4.78, 16.64], [-3.31, 3.82, 19.88], [-4.96, 4.78, 21.54], [-3.31, 3.82, 23.2], [-4.98, 4.79, 26.5], [-3.32, 3.83, 28.15], [-4.97, 4.78, 29.78], [-11.58, 0.96, 6.73], [-13.24, 1.91, 8.39], [-11.58, 0.95, 10.03], [0.0, 1.91, 13.32], [-11.58, 0.96, 14.98], [0.0, 1.91, 16.64], [-11.58, 0.96, 19.88], [0.0, 1.91, 21.54], [-11.58, 0.96, 23.2], [-0.02, 1.94, 26.48], [-11.6, 0.97, 28.12], [-0.0, 1.94, 29.77], [-13.24, 3.82, 6.73], [-1.65, 4.78, 8.39], [-13.24, 3.82, 10.03], [-1.66, 4.78, 13.32], [0.0, 3.82, 14.98], [-1.66, 4.78, 16.64], [0.0, 3.82, 19.88], [-1.66, 4.78, 21.54], [0.0, 3.82, 23.2], [-1.67, 4.79, 26.48], [-0.01, 3.85, 28.13], [-1.67, 4.79, 29.78], [-9.48, 3.4, 53.75], [-11.7, 0.54, 53.47], [-9.49, 0.54, 50.67], [-11.7, 3.41, 50.81], [-9.49, 3.4, 47.79], [-11.7, 0.53, 47.79], [-9.49, 0.53, 44.84], [-11.7, 3.4, 44.84], [-9.49, 3.4, 41.9], [-11.7, 0.53, 41.9], [-9.49, 0.53, 38.95], [-11.7, 3.4, 38.95], [-9.49, 3.37, 36.0], [-11.7, 0.49, 36.06], [-9.47, 0.49, 33.01], [-11.69, 3.36, 33.27], [-0.66, 3.4, 53.75], [-2.87, 0.54, 53.47], [-0.66, 0.54, 50.67], [-2.87, 3.41, 50.81], [-0.66, 3.4, 47.79], [-2.87, 0.53, 47.79], [-0.66, 0.53, 44.84], [-2.87, 3.4, 44.84], [-0.66, 3.4, 41.9], [-2.87, 0.53, 41.9], [-0.66, 0.53, 38.95], [-2.87, 3.4, 38.95], [-0.66, 3.37, 35.99], [-2.86, 0.51, 36.07], [-0.67, 0.51, 33.0], [-2.86, 3.41, 33.29], [-5.07, 3.4, 53.75], [-7.28, 0.54, 53.47], [-5.08, 0.54, 50.67], [-7.29, 3.41, 50.81], [-5.08, 3.4, 47.79], [-7.28, 0.53, 47.79], [-5.08, 0.53, 44.84], [-7.28, 3.4, 44.84], [-5.08, 3.4, 41.9], [-7.28, 0.53, 41.9], [-5.08, 0.53, 38.95], [-7.28, 3.4, 38.95], [-5.07, 3.39, 36.01], [-7.29, 0.51, 36.07], [-5.07, 0.59, 33.02], [-7.28, 3.39, 33.29]], "relaxed_positions_A": [[-8.27, 0.96, 6.73], [-9.93, 1.91, 8.39], [-8.27, 0.95, 10.03], [-9.93, 1.91, 13.32], [-8.27, 0.96, 14.98], [-9.93, 1.91, 16.64], [-8.27, 0.96, 19.88], [-9.93, 1.91, 21.54], [-8.27, 0.96, 23.2], [-9.94, 1.93, 26.49], [-8.28, 0.97, 28.14], [-9.94, 1.93, 29.79], [-9.93, 3.82, 6.73], [-11.58, 4.78, 8.39], [-9.93, 3.82, 10.03], [-11.58, 4.78, 13.32], [-9.93, 3.82, 14.98], [-11.58, 4.78, 16.64], [-9.93, 3.82, 19.88], [-11.58, 4.78, 21.54], [-9.93, 3.82, 23.2], [-11.59, 4.79, 26.49], [-9.94, 3.85, 28.15], [-11.59, 4.8, 29.81], [-4.96, 0.96, 6.73], [-6.62, 1.91, 8.39], [-4.96, 0.95, 10.03], [-6.62, 1.91, 13.32], [-4.96, 0.96, 14.98], [-6.62, 1.91, 16.64], [-4.96, 0.96, 19.88], [-6.62, 1.91, 21.54], [-4.96, 0.96, 23.2], [-6.62, 1.92, 26.49], [-4.97, 0.96, 28.15], [-6.63, 1.92, 29.81], [-6.62, 3.82, 6.73], [-8.27, 4.78, 8.39], [-6.62, 3.82, 10.03], [-8.27, 4.78, 13.32], [-6.62, 3.82, 14.98], [-8.27, 4.78, 16.64], [-6.62, 3.82, 19.88], [-8.27, 4.78, 21.54], [-6.62, 3.82, 23.2], [-8.28, 4.79, 26.49], [-6.63, 3.82, 28.16], [-8.28, 4.79, 29.81], [-1.65, 0.96, 6.73], [-3.31, 1.91, 8.39], [-1.65, 0.95, 10.03], [-3.31, 1.91, 13.32], [-1.66, 0.96, 14.98], [-3.31, 1.91, 16.64], [-1.66, 0.96, 19.88], [-3.31, 1.91, 21.54], [-1.66, 0.96, 23.2], [-3.32, 1.92, 26.49], [-1.67, 0.96, 28.14], [-3.31, 1.91, 29.82], [-3.31, 3.82, 6.73], [-4.96, 4.78, 8.39], [-3.31, 3.82, 10.03], [-4.96, 4.78, 13.32], [-3.31, 3.82, 14.98], [-4.96, 4.78, 16.64], [-3.31, 3.82, 19.88], [-4.96, 4.78, 21.54], [-3.31, 3.82, 23.2], [-4.97, 4.78, 26.5], [-3.31, 3.82, 28.16], [-4.97, 4.77, 29.81], [-11.58, 0.96, 6.73], [-13.24, 1.91, 8.39], [-11.58, 0.95, 10.03], [0.0, 1.91, 13.32], [-11.58, 0.96, 14.98], [0.0, 1.91, 16.64], [-11.58, 0.96, 19.88], [0.0, 1.91, 21.54], [-11.58, 0.96, 23.2], [-0.01, 1.93, 26.49], [-11.59, 0.97, 28.14], [-0.0, 1.93, 29.8], [-13.24, 3.82, 6.73], [-1.65, 4.78, 8.39], [-13.24, 3.82, 10.03], [-1.66, 4.78, 13.32], [0.0, 3.82, 14.98], [-1.66, 4.78, 16.64], [0.0, 3.82, 19.88], [-1.66, 4.78, 21.54], [0.0, 3.82, 23.2], [-1.67, 4.78, 26.49], [-0.0, 3.84, 28.15], [-1.67, 4.78, 29.81], [-9.49, 3.4, 53.65], [-11.7, 0.53, 53.37], [-9.49, 0.53, 50.57], [-11.7, 3.4, 50.71], [-9.49, 3.4, 47.69], [-11.7, 0.53, 47.69], [-9.49, 0.53, 44.74], [-11.7, 3.4, 44.74], [-9.49, 3.4, 41.8], [-11.7, 0.53, 41.8], [-9.49, 0.53, 38.85], [-11.7, 3.4, 38.85], [-9.49, 3.38, 35.92], [-11.7, 0.51, 35.94], [-9.48, 0.49, 33.05], [-11.7, 3.34, 32.91], [-0.66, 3.4, 53.65], [-2.87, 0.53, 53.37], [-0.67, 0.53, 50.57], [-2.87, 3.4, 50.71], [-0.66, 3.4, 47.69], [-2.87, 0.53, 47.69], [-0.66, 0.53, 44.74], [-2.87, 3.4, 44.74], [-0.66, 3.4, 41.8], [-2.87, 0.53, 41.8], [-0.66, 0.53, 38.85], [-2.87, 3.4, 38.85], [-0.66, 3.38, 35.92], [-2.87, 0.52, 35.94], [-0.67, 0.51, 33.05], [-2.87, 3.43, 32.95], [-5.07, 3.4, 53.65], [-7.28, 0.53, 53.37], [-5.08, 0.53, 50.57], [-7.29, 3.4, 50.71], [-5.08, 3.4, 47.69], [-7.28, 0.53, 47.69], [-5.08, 0.53, 44.74], [-7.28, 3.4, 44.74], [-5.08, 3.4, 41.8], [-7.28, 0.53, 41.8], [-5.08, 0.53, 38.85], [-7.28, 3.4, 38.85], [-5.08, 3.4, 35.92], [-7.28, 0.52, 35.94], [-5.07, 0.59, 33.04], [-7.28, 3.41, 32.95]], "largest_force_eV_per_A": 0.029}, "run_times": ["structure search with the learned potential PET-MAD and D3 (144 atoms): 154 s on 16 vCPUs (AMD EPYC).", "r²SCAN+rVV10 potentials and edges of a bulk crystal in our DFT code, 2 runs (2 to 6 atoms): 4 to 5 s each on 16 vCPUs (AMD EPYC).", "HSE06 band edges of a bulk crystal in our DFT code, 2 runs (2 to 6 atoms): 5 to 9 s each on 16 vCPUs (AMD EPYC).", "r²SCAN+rVV10 relaxation of a slab in our DFT code, 3 runs (48 to 144 atoms): 63 to 1,740 s each on 16 vCPUs (AMD EPYC, Intel Xeon).", "r²SCAN+rVV10 single point of a slab in our DFT code, 3 runs (48 to 144 atoms): 30 to 253 s each on 16 vCPUs (AMD EPYC)."]}